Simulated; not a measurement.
{"material": "R-3c Zr₃O(0001) on Fm-3m HfO₂(111)", "family": "metals on semiconductors and insulators", "design": {"substrate": "HfO2 Fm-3m", "film": "Zr3O", "fit": 1}, "method": "One abrupt interface between two stoichiometric slabs in vacuum, at 0 K, with the film strained to the substrate. Indices are on the axes of each space group's standard setting. Each crystal was relaxed beforehand in r²SCAN+rVV10 in VASP. The learned potential PET-MAD ranked its faces and endings, and with D3 chose the arrangement, and but for magnetic metals and some other magnets set the film's thinning and inner displacements and each slab's far face, which DFT holds as they are. r²SCAN+rVV10 in our DFT code (PAW, 480 eV, dipole correction) relaxed up to 6 Å on each side of the interface, and the same atoms of each slab alone, for up to three pairs of endings. The values are those of the pair with the highest work of separation less the cost of its two cuts, which is the potential's less what the bare slabs gain in DFT. Band edges are those of the unstrained bulk crystals in HSE06, plus any spin–orbit shift from r²SCAN in VASP, lined up by the atoms' potentials in each slab's middle, and followed to the interface along any field there.", "check_against_measurements": {"summary": "The barriers were compared with published measurements on 249 pairs, whatever face was measured and with a pair's two barriers related by its measured gap, and were 0.45 eV off for electrons and 0.53 for holes (root mean square), with the largest misses on wide gaps. Their differences between two substrates under one metal beat predicting none, though for electrons only narrowly without the gaps of over 5 eV, but those between two metals on one substrate didn't: they were 0.44 eV off against 0.38, though 70% of those measured at 0.2 eV or more had the right sign. The works were compared with those of 62 pairs, mostly from liquid drops on ceramics or glass and then raised by 28% (the median by which the solid metals' calculated surface energies exceed their liquids' measured surface tensions), and were 0.76 J/m² too high on average, most of all on nitrides, SiC and diamond, and their differences were worse than predicting none (1.04 against 0.54 J/m²). The dipole is unchecked. Where two metals' barriers were calculated to differ by 0.65 eV or more, the measured difference was typically a third of that, so a ranking of metals is the calculation's, and may not hold in real contacts. The 25 electron barriers that were calculated at 0.6 eV or less, with 1.5 eV or more for holes, were 0.5 eV too low on average. About a fifth of the library was added after this comparison: most of its magnets, ordered alloys and semimetals, every crystal of over 24 atoms, and those with Pr, Nd or a noble gas. Eleven electron barriers with those metals, seven of them Cr's, were then 0.77 eV off, or 0.43 without Cr on BN, which was 2.2 eV too low. Three more were stopped unfinished.", "properties": {"electron barrier": {"bar": "missed, with an error in a change of substrate of 0.63 eV, against a bar of 0.40 and 1.31 for predicting no change", "least_change_taken_as_resolved": "0.65 eV"}, "hole barrier": {"bar": "missed, with an error in a change of substrate of 0.80 eV, against a bar of 0.40 and 1.71 for predicting no change", "least_change_taken_as_resolved": "0.8 eV"}}, "failed": {"a barrier's change between two metals on one substrate": "an error of 0.44 eV, against a bar of 0.40 and 0.38 for predicting no change", "work of separation": "an error in a change of 1.04 J/m², against a bar of 0.45 and 0.54 for predicting no change"}}, "known_limit": "Against measurements of liquid metals on crystals with a gap, this method's works of separation did worse than predicting no change. They are those of ideal, clean faces, and can be many times the measured ones, above all on diamond, SiC and nitrides. Our DFT code often warns that a k-mesh, which is shifted off Γ, lacks the crystal's symmetry. For 107 bulk crystals with that warning, the HSE06 gaps were within 0.1 eV of VASP's. Its effect on the slabs is untested.", "warnings": ["Nothing tests how far the two crystals would react in time, or whether this interface could be grown. Other faces, endings or oxygen contents can give very different values."], "caution": "Some of these results are doubtful; see the notes after them.", "substrate": {"formula": "HfO2", "space_group": "Fm-3m", "lattice_lengths_A": [5.038, 5.038, 5.038], "face": "(111)", "cells_in_the_ending": 1, "outer_planes_before_relaxing": "O, Hf at 0.7 Å, O at 1.5 Å, O at 2.9 Å", "on_the_relaxed_bare_face": "each element's outermost atom lies at a depth of 0.0 Å for O and 0.8 Å for Hf", "hse06_gap_eV": 5.43, "r2scan_rvv10_gap_without_spin_orbit_coupling_eV": 4.29, "spin_orbit_coupling_included": true, "bare_ionisation_energy_eV": 7.87, "bare_electron_affinity_eV": 2.43}, "film": {"formula": "Zr3O", "space_group": "R-3c", "lattice_lengths_A": [5.644, 5.644, 15.541], "face": "(0001)", "cells_in_the_ending": 1, "outer_planes_before_relaxing": "Zr₃, O at 1.3 Å, Zr₃ at 2.6 Å", "on_the_relaxed_bare_face": "each element's outermost atom lies at a depth of 0.0 Å for Zr and 1.4 Å for O", "note": "The lattice lengths are the unstrained crystal's, and the bare levels the strained film's.", "bare_work_function_eV": 4.45}, "fit": "3 cells of Zr₃O(0001) on 7 of HfO₂(111), with [10-10] along [2-31], in 76.9 Å² and 207 atoms; the film is strained by −3.6% and −3.6% in the plane and +2.9% along its normal", "values": {"electron_barrier_eV": 1.12, "hole_barrier_eV": 4.31, "work_of_separation_J_per_m2": 2.4, "shortest_distance_across_A": 2.08, "interface_dipole_eV": 0.9}, "standard_errors": {}, "definitions": {"electron_barrier_eV": "The substrate's conduction edge less the Fermi level.", "hole_barrier_eV": "The Fermi level less the substrate's valence edge.", "work_of_separation_J_per_m2": "The energy to part the interface into two relaxed slabs, with the film still strained.", "shortest_distance_across_A": "The shortest distance between an atom of the substrate and one of the film.", "interface_dipole_eV": "How far joining raises the film's levels against the substrate's, from where a common vacuum level puts them."}, "search": ["the learned potential PET-MAD, with D3's dispersion, relaxed 64 placings of 2 pairs of endings, and has a work of separation of 2.65 J/m² for this one", "HfO₂ ends, before relaxing and in one cell of its face, in O, Hf at 0.7 Å, O at 1.5 Å, O at 2.9 Å", "Zr₃O ends, before relaxing and in one cell of its face, in Zr₃, O at 1.3 Å, Zr₃ at 2.6 Å"], "other_endings": ["in the same DFT with Zr₃O ending in O, Zr₃ at 1.3 Å, O at 2.6 Å, which ranks 0.45 J/m² behind: electron barrier 0.88 eV, hole barrier 4.56 eV, dipole +0.67 eV and work of separation 1.96 J/m², with a bare work function of 3.98 eV for Zr₃O and O–Hf nearest across (its joined cell's furthest atom, of O, moved 1.80 Å; less sure, for a rearranged joined cell and the start of a reaction or of mixing)"], "bonding": "shortest distance across 2.08 Å (Zr–O, the film's atom first); contacts within 1.17 times their covalent radii and 0.7 Å of both atoms' shortest: Zr–O 19.5 per nm² at 2.08–2.75 Å, Zr–Hf 3.9 per nm² at 2.94–3.09 Å", "structure": {"cell_A": [[-1.781, 9.255, 0.0], [-7.125, -6.17, 0.0], [0.0, 0.0, 46.08]], "symbols": "O Hf O O Hf O O Hf O O Hf O O Hf O O Hf O O Hf O O Hf O O Hf O O Hf O O Hf O O Hf O O Hf O O Hf O O Hf O O Hf O O Hf O O Hf O O Hf O O Hf O O Hf O O Hf O O Hf O O Hf O O Hf O O Hf O O Hf O O Hf O O Hf O O Hf O O Hf O O Hf O O Hf O O Hf O O Hf O O Hf O O Hf O O Hf O O Hf O O Hf O O Hf O O Hf O O Hf O O Hf O O Hf O O Hf O O Hf O O Hf O O Hf O O Zr Zr Zr O Zr Zr Zr O Zr Zr Zr O Zr Zr Zr O Zr Zr Zr O Zr Zr Zr O Zr Zr Zr O Zr Zr Zr O Zr Zr Zr O Zr Zr Zr O Zr Zr Zr O Zr Zr Zr O Zr Zr Zr O Zr Zr Zr O Zr Zr Zr", "substrate_atoms": 147, "positions_from_the_learned_potential_A": [[-5.34, -1.03, 6.66], [-5.35, -3.09, 7.45], [-3.56, -2.06, 8.19], [-5.34, -3.09, 9.59], [-3.57, -2.06, 10.33], [-5.34, -1.03, 11.06], [-3.56, -2.06, 12.53], [-5.34, -1.03, 13.25], [-5.34, -3.09, 13.98], [-5.34, -1.03, 15.43], [-5.34, -3.09, 16.16], [-3.56, -2.06, 16.89], [-5.34, -3.09, 18.34], [-3.56, -2.06, 19.07], [-5.34, -1.03, 19.8], [-3.56, -2.02, 21.26], [-5.35, -1.02, 21.88], [-5.25, -2.98, 22.8], [-6.74, -1.81, 24.81], [-5.34, -3.32, 24.98], [-3.96, -1.83, 25.3], [-7.12, 2.06, 6.66], [-7.13, -0.01, 7.45], [-5.34, 1.03, 8.19], [-7.12, -0.0, 9.59], [-5.35, 1.03, 10.33], [-7.12, 2.06, 11.06], [-5.34, 1.03, 12.53], [-7.12, 2.06, 13.25], [-7.12, 0.0, 13.98], [-7.12, 2.06, 15.43], [-7.12, 0.0, 16.16], [-5.34, 1.03, 16.89], [-7.12, 0.0, 18.34], [-5.34, 1.03, 19.07], [-7.12, 2.06, 19.8], [-5.34, 1.01, 21.22], [-7.1, 2.03, 21.95], [-7.06, 0.01, 22.83], [-7.15, 2.15, 24.25], [-7.31, 0.13, 25.01], [-5.3, 0.77, 25.31], [-3.56, 2.06, 6.66], [-3.57, -0.01, 7.45], [-1.78, 1.03, 8.19], [-3.56, -0.0, 9.59], [-1.79, 1.03, 10.33], [-3.56, 2.06, 11.06], [-1.78, 1.03, 12.53], [-3.56, 2.06, 13.25], [-3.56, 0.0, 13.98], [-3.56, 2.06, 15.43], [-3.56, 0.0, 16.16], [-1.78, 1.03, 16.89], [-3.56, 0.0, 18.34], [-1.78, 1.03, 19.07], [-3.56, 2.06, 19.8], [-1.81, 1.01, 21.33], [-3.58, 2.06, 21.92], [-3.75, 0.05, 22.91], [-3.38, 2.34, 24.45], [-3.35, 0.18, 25.04], [-1.55, 1.0, 25.89], [-5.34, 5.14, 6.66], [-5.35, 3.08, 7.45], [-3.56, 4.11, 8.19], [-5.34, 3.08, 9.59], [-3.57, 4.11, 10.33], [-5.34, 5.14, 11.06], [-3.56, 4.11, 12.53], [-5.34, 5.14, 13.25], [-5.34, 3.09, 13.98], [-5.34, 5.14, 15.43], [-5.34, 3.09, 16.16], [-3.56, 4.11, 16.89], [-5.34, 3.09, 18.34], [-3.56, 4.11, 19.07], [-5.34, 5.14, 19.8], [-3.56, 4.12, 21.3], [-5.36, 5.15, 21.94], [-5.31, 2.98, 22.73], [-5.35, 4.93, 24.32], [-5.31, 2.87, 24.93], [-3.7, 4.74, 26.46], [-7.12, -4.11, 6.66], [-1.78, 9.25, 7.45], [-7.12, 4.11, 8.19], [-1.78, 9.25, 9.59], [-7.13, 4.11, 10.33], [-7.12, -4.12, 11.06], [-7.12, 4.11, 12.53], [-7.12, -4.11, 13.25], [-0.0, 0.0, 13.98], [-7.12, -4.11, 15.43], [-0.0, 0.0, 16.16], [-7.12, 4.11, 16.89], [-0.0, 0.0, 18.34], [-7.12, 4.11, 19.07], [-7.12, -4.11, 19.8], [-7.11, 4.13, 21.32], [-7.12, -4.11, 21.92], [-1.78, 9.21, 22.68], [-7.08, -4.22, 24.12], [-0.05, -0.04, 24.77], [-7.48, 4.02, 26.16], [-1.78, 5.14, 6.66], [-1.78, 3.08, 7.45], [-7.12, -2.06, 8.19], [-1.78, 3.08, 9.59], [-7.13, -2.06, 10.33], [-1.78, 5.14, 11.06], [-7.12, -2.06, 12.53], [-1.78, 5.14, 13.25], [-1.78, 3.09, 13.98], [-1.78, 5.14, 15.43], [-1.78, 3.09, 16.16], [-7.12, -2.06, 16.89], [-1.78, 3.09, 18.34], [-7.12, -2.06, 19.07], [-1.78, 5.14, 19.8], [-7.11, -2.04, 21.27], [-1.79, 5.14, 21.95], [-1.72, 3.12, 22.7], [-1.99, 5.19, 24.35], [-1.47, 3.2, 24.79], [-1.06, 3.57, 26.81], [-1.78, -1.03, 6.66], [-3.57, 6.16, 7.45], [-1.78, 7.2, 8.19], [-3.56, 6.17, 9.59], [-1.79, 7.2, 10.33], [-1.78, -1.03, 11.06], [-1.78, 7.2, 12.53], [-1.78, -1.03, 13.25], [-3.56, 6.17, 13.98], [-1.78, -1.03, 15.43], [-3.56, 6.17, 16.16], [-1.78, 7.2, 16.89], [-3.56, 6.17, 18.34], [-1.78, 7.2, 19.07], [-1.78, -1.03, 19.8], [-1.79, 7.16, 21.31], [-1.78, -1.06, 21.94], [-3.65, 6.18, 22.75], [-1.77, -1.02, 24.19], [-3.8, 6.22, 24.9], [-1.85, 7.35, 25.95], [-0.93, 3.62, 39.42], [-2.66, 3.27, 38.36], [-7.48, -0.87, 38.38], [-6.86, -3.88, 38.38], [-3.29, 1.56, 37.05], [-3.91, -0.13, 35.75], [-4.44, 2.93, 35.75], [-1.52, 1.87, 35.76], [-5.67, -0.5, 34.44], [-7.43, -0.87, 33.11], [-6.89, -3.93, 33.11], [-2.69, 3.31, 33.11], [-0.9, 3.62, 31.78], [-1.56, 1.94, 30.47], [-2.11, 4.98, 30.47], [-6.24, -2.28, 30.4], [-3.38, 1.52, 29.13], [-5.12, 1.07, 27.62], [-2.86, 3.25, 27.87], [-2.08, 0.25, 27.9], [-2.71, -1.53, 39.42], [-4.44, -1.88, 38.36], [-2.13, 0.16, 38.38], [-3.3, 6.41, 38.38], [-5.07, -3.59, 37.05], [-7.47, 3.99, 35.75], [-6.22, -2.21, 35.75], [-5.08, 5.98, 35.76], [-0.32, 0.53, 34.44], [-2.08, 0.16, 33.11], [-3.32, 6.35, 33.11], [-4.47, -1.84, 33.11], [-2.7, -1.53, 31.76], [-5.08, 6.04, 30.41], [-3.89, -0.16, 30.46], [-2.68, 8.04, 30.45], [-5.06, -3.62, 29.1], [-6.78, -3.98, 27.75], [-4.24, -1.89, 27.56], [-5.65, 4.41, 27.69], [-6.27, 2.59, 39.42], [-8.01, 2.24, 38.36], [-5.7, 4.27, 38.38], [-5.08, 1.27, 38.38], [-1.51, 6.7, 37.05], [-2.13, 5.02, 35.75], [-2.66, 8.07, 35.75], [-6.86, 0.84, 35.76], [-3.89, 4.64, 34.44], [-5.64, 4.28, 33.11], [-5.11, 1.21, 33.11], [-8.03, 2.28, 33.11], [-6.28, 2.6, 31.8], [-6.88, 0.89, 30.54], [-7.42, 3.96, 30.44], [-4.55, 2.87, 30.44], [-1.41, 6.7, 29.16], [-3.13, 6.36, 27.86], [-7.87, 2.14, 27.74], [-7.42, -1.01, 28.03]], "relaxed_positions_A": [[-5.34, -1.03, 6.66], [-5.35, -3.09, 7.45], [-3.56, -2.06, 8.19], [-5.34, -3.09, 9.59], [-3.57, -2.06, 10.33], [-5.34, -1.03, 11.06], [-3.56, -2.06, 12.53], [-5.34, -1.03, 13.25], [-5.34, -3.09, 13.98], [-5.34, -1.03, 15.43], [-5.34, -3.09, 16.16], [-3.56, -2.06, 16.89], [-5.34, -3.09, 18.34], [-3.56, -2.06, 19.07], [-5.34, -1.03, 19.8], [-3.6, -2.05, 21.2], [-5.35, -1.03, 21.88], [-5.35, -2.98, 22.82], [-6.79, -1.77, 25.05], [-5.43, -3.36, 25.05], [-3.97, -1.92, 25.16], [-7.12, 2.06, 6.66], [-7.13, -0.01, 7.45], [-5.34, 1.03, 8.19], [-7.12, -0.0, 9.59], [-5.35, 1.03, 10.33], [-7.12, 2.06, 11.06], [-5.34, 1.03, 12.53], [-7.12, 2.06, 13.25], [-7.12, 0.0, 13.98], [-7.12, 2.06, 15.43], [-7.12, 0.0, 16.16], [-5.34, 1.03, 16.89], [-7.12, 0.0, 18.34], [-5.34, 1.03, 19.07], [-7.12, 2.06, 19.8], [-5.31, 1.01, 21.2], [-7.08, 2.02, 22.03], [-7.0, -0.01, 22.81], [-7.09, 2.18, 24.21], [-7.29, 0.2, 25.08], [-5.25, 0.69, 25.21], [-3.56, 2.06, 6.66], [-3.57, -0.01, 7.45], [-1.78, 1.03, 8.19], [-3.56, -0.0, 9.59], [-1.79, 1.03, 10.33], [-3.56, 2.06, 11.06], [-1.78, 1.03, 12.53], [-3.56, 2.06, 13.25], [-3.56, 0.0, 13.98], [-3.56, 2.06, 15.43], [-3.56, 0.0, 16.16], [-1.78, 1.03, 16.89], [-3.56, 0.0, 18.34], [-1.78, 1.03, 19.07], [-3.56, 2.06, 19.8], [-1.8, 1.03, 21.32], [-3.54, 2.05, 21.99], [-3.68, -0.07, 22.84], [-3.25, 2.11, 24.25], [-3.31, 0.05, 25.04], [-1.55, 0.58, 26.01], [-5.34, 5.14, 6.66], [-5.35, 3.08, 7.45], [-3.56, 4.11, 8.19], [-5.34, 3.08, 9.59], [-3.57, 4.11, 10.33], [-5.34, 5.14, 11.06], [-3.56, 4.11, 12.53], [-5.34, 5.14, 13.25], [-5.34, 3.09, 13.98], [-5.34, 5.14, 15.43], [-5.34, 3.09, 16.16], [-3.56, 4.11, 16.89], [-5.34, 3.09, 18.34], [-3.56, 4.11, 19.07], [-5.34, 5.14, 19.8], [-3.55, 4.1, 21.26], [-5.37, 5.1, 21.99], [-5.27, 2.97, 22.69], [-5.47, 4.87, 24.23], [-5.1, 2.8, 24.96], [-3.51, 4.2, 26.0], [-7.12, -4.11, 6.66], [-1.78, 9.25, 7.45], [-7.12, 4.11, 8.19], [-1.78, 9.25, 9.59], [-7.13, 4.11, 10.33], [-7.12, -4.12, 11.06], [-7.12, 4.11, 12.53], [-7.12, -4.11, 13.25], [0.0, 0.0, 13.98], [-7.12, -4.11, 15.43], [0.0, 0.0, 16.16], [-7.12, 4.11, 16.89], [0.0, 0.0, 18.34], [-7.12, 4.11, 19.07], [-7.12, -4.11, 19.8], [-7.12, 4.14, 21.3], [-7.12, -4.07, 22.03], [-1.77, 9.24, 22.67], [-7.23, -4.19, 24.19], [-0.01, -0.04, 24.79], [-7.51, 4.01, 26.12], [-1.78, 5.14, 6.66], [-1.78, 3.08, 7.45], [-7.12, -2.06, 8.19], [-1.78, 3.08, 9.59], [-7.13, -2.06, 10.33], [-1.78, 5.14, 11.06], [-7.12, -2.06, 12.53], [-1.78, 5.14, 13.25], [-1.78, 3.09, 13.98], [-1.78, 5.14, 15.43], [-1.78, 3.09, 16.16], [-7.12, -2.06, 16.89], [-1.78, 3.09, 18.34], [-7.12, -2.06, 19.07], [-1.78, 5.14, 19.8], [-7.12, -2.03, 21.21], [-1.8, 5.18, 21.99], [-1.7, 3.23, 22.72], [-1.96, 5.44, 24.17], [-1.63, 3.51, 24.88], [-0.88, 2.95, 26.7], [-1.78, -1.03, 6.66], [-3.57, 6.16, 7.45], [-1.78, 7.2, 8.19], [-3.56, 6.17, 9.59], [-1.79, 7.2, 10.33], [-1.78, -1.03, 11.06], [-1.78, 7.2, 12.53], [-1.78, -1.03, 13.25], [-3.56, 6.17, 13.98], [-1.78, -1.03, 15.43], [-3.56, 6.17, 16.16], [-1.78, 7.2, 16.89], [-3.56, 6.17, 18.34], [-1.78, 7.2, 19.07], [-1.78, -1.03, 19.8], [-1.77, 7.18, 21.3], [-1.83, -1.06, 22.0], [-3.72, 6.15, 22.65], [-1.71, -1.13, 24.14], [-3.96, 6.15, 24.92], [-1.73, 7.47, 26.03], [-0.72, 3.23, 39.42], [-2.46, 2.87, 38.35], [-7.28, -1.26, 38.37], [-6.66, -4.27, 38.37], [-3.09, 1.16, 37.04], [-3.71, -0.52, 35.75], [-4.24, 2.54, 35.75], [-1.32, 1.47, 35.75], [-5.47, -0.89, 34.44], [-7.22, -1.26, 33.1], [-6.69, -4.32, 33.1], [-2.49, 2.91, 33.11], [-0.72, 3.22, 31.75], [-1.37, 1.55, 30.42], [-1.86, 4.59, 30.35], [-6.04, -2.63, 30.44], [-3.23, 1.14, 29.11], [-5.01, 0.85, 27.57], [-2.66, 2.79, 27.79], [-1.99, -0.19, 27.89], [-2.51, -1.92, 39.42], [-4.24, -2.27, 38.35], [-1.93, -0.23, 38.37], [-3.1, 6.02, 38.37], [-4.87, -3.98, 37.04], [-7.27, 3.6, 35.75], [-6.02, -2.6, 35.75], [-4.88, 5.59, 35.75], [-0.12, 0.14, 34.44], [-1.88, -0.23, 33.1], [-3.12, 5.96, 33.1], [-4.27, -2.23, 33.11], [-2.48, -1.91, 31.75], [-4.85, 5.67, 30.37], [-3.7, -0.54, 30.48], [-2.49, 7.64, 30.38], [-4.82, -3.89, 29.06], [-6.6, -4.32, 27.9], [-4.05, -2.18, 27.55], [-5.42, 4.08, 27.65], [-6.07, 2.2, 39.42], [-7.81, 1.85, 38.35], [-5.5, 3.88, 38.37], [-4.88, 0.87, 38.37], [-1.31, 6.31, 37.04], [-1.92, 4.62, 35.75], [-2.46, 7.68, 35.75], [-6.66, 0.45, 35.75], [-3.69, 4.25, 34.44], [-5.44, 3.88, 33.1], [-4.91, 0.82, 33.1], [-7.83, 1.89, 33.11], [-6.09, 2.21, 31.78], [-6.69, 0.49, 30.48], [-7.18, 3.59, 30.41], [-4.34, 2.51, 30.43], [-1.19, 6.27, 29.03], [-2.88, 5.92, 27.64], [-7.74, 1.85, 27.81], [-7.19, -1.44, 27.67]], "largest_force_eV_per_A": 0.04}, "notes_on_the_results": {"warnings": ["The joined cell has rearranged, moving an atom of O in HfO₂ by 1.9 Å, and another search could end elsewhere.", "The crystals have begun to react or mix, and the values include that. These atoms have lost at least half of their shortest bonds to their own crystal, and are bonded to the other: 1 O of HfO₂ (from Hf to Zr)."]}, "run_times": ["structure search with the learned potential PET-MAD and D3 (207 atoms): 941 s on 16 vCPUs (AMD EPYC).", "r²SCAN+rVV10 potentials and edges of a bulk crystal in our DFT code (3 atoms): 7 s on 16 vCPUs (Intel Xeon).", "HSE06 band edges of a bulk crystal in our DFT code (3 atoms): 8 s on 16 vCPUs (Intel Xeon).", "r²SCAN+rVV10 relaxation of a slab in our DFT code, 6 runs (60 to 207 atoms): 53 to 3,871 s each on 16 vCPUs (AMD EPYC, Intel Xeon).", "r²SCAN+rVV10 single point of a slab in our DFT code, 2 runs (207 atoms): 376 s each on 60 vCPUs (Intel Xeon).", "r²SCAN+rVV10 single point of a slab in our DFT code, 3 runs (60 to 147 atoms): 66 to 133 s each on 16 vCPUs (AMD EPYC, Intel Xeon)."]}